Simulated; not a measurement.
{"formula": "HfPd5Sn", "space_group": "P4/mmm", "property": "plasma frequency and Fermi velocity", "method": {"name": "r²SCAN", "program": "The DFT code and BoltzTraP2 26.3.1", "known_error": "In our tests on 28 metals, its plasma frequencies missed the measured ones by 13% in the median and were mostly too high, most of all in the magnets Fe and FeSn, at 1.7 and 2.6 times the measured."}, "notes": ["BoltzTraP2 interpolated the bands from 405 irreducible k-points. The sums over the Fermi surface are at 300 K, without spin–orbit coupling. The plasma frequency is Drude's, unscreened. All electrons are taken to have one mean free path λ, which isn't calculated. Correlations that make electrons heavier are left out."], "structure": {"cell": {"a": 4.039, "c": 7.383}, "sites": [["Hf", "1a", 0, 0, 0], ["Pd", "1c", 0.5, 0.5, 0], ["Pd", "4i", 0, 0.5, 0.2607], ["Sn", "1d", 0.5, 0.5, 0.5]], "relaxed_in": "r²SCAN", "starting_structure": "a guess, made by putting other elements into a known structure and scaling its cell"}, "values": {"plasma_frequency_eV": 2.88, "rms_fermi_velocity_1e5_m_per_s": 5.19, "resistivity_times_mean_free_path_1e-16_ohm_m2": 36.2, "lowest_plasma_frequency_eV": 2.79, "highest_plasma_frequency_eV": 2.92, "resistivity_times_mean_free_path_along_best_axis_1e-16_ohm_m2": 34.9, "resistivity_times_mean_free_path_along_worst_axis_1e-16_ohm_m2": 39.2}, "ground_state": {"method": "r²SCAN", "program": "dft", "energy_above_hull_meV_per_atom": 24, "magnetic_order": "none"}, "notes_on_the_results": {"notes": ["The plasma frequency is 2.92 eV in the ab plane and 2.79 along c, with a root mean square of 2.88. On their own k-mesh, these sums have 0.20 states per eV and atom at the Fermi level.", "The resistivity times λ is 34.9 × 10⁻¹⁶ Ω m² in the ab plane and 39.2 along c, with a harmonic mean of 36.2."]}, "run_times": {"this_property": ["r²SCAN single point with band energies, 2 runs (7 atoms, 384 k-points): 11 s (bands at 72 k-points) and 13 s (bands at 168 k-points) on 4 vCPUs (AMD EPYC).", "r²SCAN single point with band energies, 3 runs (7 atoms, 384 k-points): from 10 s (bands at 405 k-points) to 13 s (bands at 320 k-points) on 16 vCPUs (AMD EPYC), summing to 35 s.", "BoltzTraP2, band interpolation and Boltzmann transport, 3 runs (7 atoms, 3 bands): from 6 s (405 irreducible k-points) to 7 s (168 irreducible k-points) on 4 vCPUs (AMD EPYC), summing to 20 s.", "Together these used 12 vCPU-minutes."]}}